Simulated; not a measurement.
{"reaction": "SiH(N(CH3)2)3 + AlCl3 → SiCl(N(CH3)2)3 + AlHCl2", "what": "Exchange of ligands in the gas: H on Si changes places with Cl on the Al of AlCl3.", "about": "One reaction of two uncharged molecules in the gas. The first is a precursor for atomic layer or chemical vapour deposition, a fragment of one or the product of its earlier exchanges, and the other a co-reactant, etchant, by-product or radical that it may meet. Such reactions run where doses overlap, and are only analogues of those on a surface. The reaction was listed by rule, so the same pair may react faster in another way, and its molecules may never have been made. Each is taken as a monomer, though some, such as BH3 and many of Al's, dimerise. Formulas show which atoms are joined, and no multiple bonds.", "method": {"program": "PySCF 2.15.1, in Gaussian basis sets with density fitting. Elements beyond Kr have scalar-relativistic core potentials, and lighter ones no relativity.", "search": "The learned potential OrbMol-v2 searched each molecule's shapes, conformers and spins. It sought the path from random guesses with the bonds half made, and by drawing the free molecules together, and followed each saddle down on both sides. Isomers of one complex are taken to interconvert freely.", "structures": "The lowest few forms of each molecule and the lowest path's saddles were relaxed in ωB97X-D3(BJ), in def2-TZVP with def2-SVP on C and H. So were that path's intermediates, and the reactants' complex and the deepest one where the potential binds them by over 34 kJ/mol, in one whole spin. That functional also gave the harmonic vibrations (by finite differences), the dipoles, the Mayer bond orders and the Hirshfeld charges, whose free atoms are spherical, spin-restricted Hartree–Fock ones.", "energies": "Single points on those structures in def2-TZVPD, with no counterpoise correction. ωB97M-V is the main method, and each molecule has the spin that is lowest in it. Open shells are unrestricted, and so is a singlet saddle, pair's complex or molecule with a partly filled d shell, where ωB97X-D3(BJ) finds that lower. Those states were tested for stability only in that functional, from which the others start. The d⁰ molecules of Cr, Ru and Os were tested too, unless a doubt says otherwise, but are taken as open shells only where all four functionals prefer that by 8 kJ/mol or more, since exact exchange favours it. Other singlet molecules are restricted and untested. r²SCAN has no exact exchange, and usually puts barriers too low. Spin–orbit coupling is left out, but for the levels of free O, OH and halogen atoms, which are from separate first-order PBE0 runs in our DFT code.", "thermal_terms": "Ideal gases at 1 bar, of rigid rotors with unscaled harmonic vibrations, each in one conformer. The entropy of modes under about 100 cm⁻¹ is damped by Grimme's formula. All the methods share these terms.", "rates": "Transition-state theory from the free reactants over each saddle, with Eckart's tunnelling. That is in series with their meeting, as hard spheres 5 Å across, and with the products' parting, by detailed balance with such a meeting (or for a single product, with its falling apart at kT/h). They're forward rates, in the limit of high pressure, with any complex in a steady state. An error of 10 kJ/mol changes one eightfold at 300 °C. The shared entropies' error can be tenfold too, and isn't in the spread."}, "known_errors": ["Against measurements on small molecules, ωB97M-V missed three of our five marks. Its reaction enthalpies are off by 7 kJ/mol on average (8%) in 27 cases with no transition metal, which passed, and by 20 (24%) in 14 with one, which missed. Its 16 rates of abstraction are off threefold on average, which passed. Its 12 other rates are off twentyfold, and their changes between like cases by 106%, which missed. The worst are its only two of transition metals: Ti(NMe2)4 with NH3 is ten million times too slow, for no known reason, and Fe(CO)4 with H2, which changes spin, 20,000 times too fast. Its 20 activation energies are off by 7 kJ/mol (42%), which missed. In that order CCSD(T), which lacks that Ti case, is off by 6%, 16%, elevenfold, eightfold and 21%. Four more cases have no calculated rate. Nearly all the rates are of silanes and germanes, and none is of Mo, W, Ru, Rh or Ir, nor of an exchange between centres, a silylation, an addition to an oxo or a transfer of O.", "In 47 random cases with a rate, most of them small, a separate search from other random starts gave one over ten times higher in 1 (2%), by 300,000 times, and over ten times lower in 2.", "DFT refines only the potential's lowest saddle for a stage, unless that fails. "], "molecules": {"SiH(N(CH3)2)3": {"spin": "singlet", "reacting_bonds": ["Si–H 1.49 Å, order 0.97"], "charges_e": ["Si +0.41"], "dipole_D": 1.03, "symmetry_number": 3}, "AlCl3": {"spin": "singlet", "reacting_bonds": ["Al–Cl 2.07 Å, order 1.27"], "charges_e": ["Al +0.54"], "dipole_D": 0.0, "symmetry_number": 6}, "SiCl(N(CH3)2)3": {"spin": "singlet", "reacting_bonds": ["Si–Cl 2.09 Å, order 1.10"], "charges_e": ["Si +0.44"], "dipole_D": 2.37, "symmetry_number": 1}, "AlHCl2": {"spin": "singlet", "reacting_bonds": ["Al–H 1.56 Å, order 0.96"], "charges_e": ["Al +0.54"], "dipole_D": 1.08, "symmetry_number": 2}}, "reaction_enthalpy_at_298_K_kJ_mol": {"ωB97M-V": 23.6, "PW6B95-D3(BJ)": 25.2, "PBE0-D3(BJ)": 25.2, "r²SCAN-D4": 28.9, "range": "5.3 kJ/mol, 21% of their mean size", "signs": "agree"}, "of_which_zero_point_kJ_mol": -2.7, "reaction_entropy_at_298_K_J_mol_K": 12.0, "ωB97M-V_reaction_free_energy_at_1_bar_kJ_mol": {"100 °C": 19.3, "200 °C": 18.2, "300 °C": 17.0, "400 °C": 15.9}, "paths": [{"whole_spin": "singlet", "tries": 224, "path": "The lowest found. A lower one may exist.", "stages": [{"saddle_between": "the reactants' complex and the products' complex, by descents on the potential, whose saddle is like this one", "imaginary_mode_cm-1": "136i", "enthalpy_over_the_free_reactants_at_298_K_kJ_mol": {"ωB97M-V": 17.2, "PW6B95-D3(BJ)": 7.0, "PBE0-D3(BJ)": 9.3, "r²SCAN-D4": 12.7, "range": "10.2 kJ/mol, 88% of their mean size", "signs": "agree"}, "of_which_zero_point_kJ_mol": 7.9, "entropy_at_298_K_J_mol_K": -190.8, "parting": ["Si–H 1.92 Å, order 0.26", "Al–Cl 2.19 Å, order 0.81"], "forming": ["Si–Cl 2.53 Å, order 0.42", "Al–H 1.60 Å, order 0.62"], "other_bonds_between_the_two": ["Si–Al 3.00 Å, order 0.12"], "charge_on_the_first_reactants_atoms_e": 0.2, "structure_Å": "C 0.00 0.00 0.00; H -0.79 0.34 0.68; H 0.81 -0.41 0.62; H -0.40 -0.82 -0.63; N 0.48 1.10 -0.83; C 1.68 0.77 -1.59; H 1.97 1.62 -2.22; H 2.52 0.51 -0.93; H 1.48 -0.09 -2.25; Si 0.16 2.72 -0.43; H 2.02 2.73 0.04; N 0.67 4.07 -1.33; C -0.28 4.72 -2.23; H -0.49 5.75 -1.91; H 0.14 4.77 -3.25; H -1.22 4.16 -2.28; C 1.95 4.75 -1.39; H 1.82 5.82 -1.14; H 2.38 4.69 -2.41; H 2.68 4.33 -0.69; N -1.54 2.86 -0.32; C -2.14 4.02 0.31; H -2.89 4.48 -0.36; H -2.65 3.75 1.26; H -1.38 4.78 0.54; C -2.50 1.86 -0.74; H -2.02 1.08 -1.34; H -3.01 1.39 0.12; H -3.28 2.33 -1.37; Al 2.36 2.67 1.61; Cl 3.51 4.32 2.21; Cl 3.05 0.76 2.18; Cl 0.24 2.93 2.09"}], "lowest_complexes_found": [{"what": "the reactants' complex", "enthalpy_over_the_free_reactants_at_298_K_kJ_mol": {"ωB97M-V": -149.0, "PW6B95-D3(BJ)": -151.3, "PBE0-D3(BJ)": -146.2, "r²SCAN-D4": -140.9, "range": "10.4 kJ/mol, 7% of their mean size", "signs": "agree"}, "entropy_at_298_K_J_mol_K": -194.8, "parting": ["Si–H 1.47 Å, order 1.00", "Al–Cl 2.12 Å, order 1.09"], "forming": ["Si–Cl 3.58 Å, order 0.04", "Al–H 2.85 Å, order 0.00"], "other_bonds_between_the_two": ["N–Al 1.97 Å, order 0.64"], "charge_on_the_first_reactants_atoms_e": 0.33}]}], "rates": {"°C": [100, 200, 300, 400], "log10_rate_constant_cm3_per_molecule_and_s": {"ωB97M-V": [-18.9, -18.2, -17.8, -17.4], "PW6B95-D3(BJ)": [-17.4, -17.1, -16.8, -16.6], "PBE0-D3(BJ)": [-17.7, -17.3, -17.0, -16.8], "r²SCAN-D4": [-18.2, -17.7, -17.4, -17.1], "range": [1.5, 1.1, 1.0, 0.8]}, "ωB97M-V_log10_chance_per_collision": [-9.3, -8.7, -8.3, -8.0], "ωB97M-V_limited_at_300_°C_by": "a saddle", "ωB97M-V_tunnelling_factor_at_the_highest_saddle": [1.0, 1.0, 1.0, 1.0]}, "doubts": ["Some of these results are doubtful; see the notes after them."], "notes_on_the_results": {"doubts": ["At 100 °C and 1 bar a complex's free energy in ωB97M-V is 76 kJ/mol under both the free reactants' and the products'. So once collisions have cooled it the pair can be held there, and the products may come far more slowly than this rate, which counts only free reactants."]}, "run_times": ["search over shapes, conformers and spins, with the learned potential OrbMol-v2, 2 runs (29 atoms): 78 to 83 s each on 16 vCPUs (AMD EPYC, Intel Xeon).", "ωB97X-D3(BJ) relaxations and vibrations, and single points in four functionals, in PySCF, 2 runs (29 atoms): 1,733 to 3,225 s each on 16 vCPUs (AMD EPYC).", "search over shapes, conformers and spins, with the learned potential OrbMol-v2, 2 runs (4 atoms): 13 to 14 s each on 4 vCPUs (AMD EPYC).", "ωB97X-D3(BJ) relaxations and vibrations, and single points in four functionals, in PySCF, 2 runs (4 atoms): 53 to 68 s each on 4 vCPUs (AMD EPYC).", "search for a reaction's path, with the learned potential OrbMol-v2, 2 runs (33 atoms): 2,111 to 2,824 s each on 16 vCPUs (AMD EPYC).", "ωB97X-D3(BJ) saddle search and vibrations, and single points in four functionals, in PySCF (33 atoms): 4,036 s on 32 vCPUs (AMD EPYC).", "ωB97X-D3(BJ) relaxation of a complex, its vibrations, and single points in four functionals, in PySCF (33 atoms): 4,240 s on 32 vCPUs (AMD EPYC)."]}